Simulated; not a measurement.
{"title": "Ordered monolayers of R–CH=CH₂ (R = butyl) on Ge(111), with one H on each top Ge atom", "method": "Plane-wave PAW DFT in VASP 6.6.1, at 0 K with no vibrations. rev-vdW-DF2 relaxed the structures, and r²SCAN+rVV10, optB88-vdW and BEEF-vdW are single points on those. The three vdW-DFs use VASP's recommended PAW datasets at 500 eV, and r²SCAN+rVV10 harder ones at 600 eV. The single points have real-space projectors, a dipole correction and on a metal a finer mesh of k-points than the relaxations. Smearing is Gaussian, of 0.15 eV on a metal and otherwise 0.03, and energies are extrapolated to none. At each density, rigid molecules with extended chains were packed from random starts, the learned potential PET-MAD-S with D3 relaxed and varied the best of those, and DFT relaxed the lowest few. The free molecule is the lowest of up to four conformers, with its chain extended.", "known_errors": "This kind of calculation missed our marks against measured monolayers, each of which was compared at its measured density, or else at the one with the lowest energy per molecule. For 33 layers the change of work function was off by 0.5 to 0.6 eV (69 to 87%, by the functional), mostly too negative, which is about as poor as guessing one value. Only 8 of those were measured from a clean face, and there rev-vdW-DF2 was off by 0.4 eV (56%). The tilts of 22 were off by 23° (109%), mostly too large. The thicknesses of 13 were off by 18%, and the densities of 18 by 19%, both mostly too small. The energies are unchecked. A second, harder search of 55 random layers found a packing over 0.1 eV lower for 3 of them, by up to 0.3 eV (16%). It moved their changes of work function, which depend strongly on the packing, by about 0.14 eV (12%) on average, and by up to 1.6 eV. Finer k-points moved 16 layers' energies by at most 0.02 eV (0.3% on average). The layer is a perfect crystal with at most three molecules in its cell, on a flat face. So small a cell can space the heads unevenly, which overstates a layer's crowding. A real layer has disordered chains, domains and pinholes, and may rebuild the face, as thiolates do on Cu, Ag and Au by binding adatoms. The search started from the stated form of the head, with acidic protons free to move, so another form may be lower. No barrier to forming the layer, or to its falling apart, was calculated. The energies leave out the entropy that a gas loses on binding, and any solvent, so they don't by themselves say which density forms. ", "face": {"name": "Ge(111), with one H on each top Ge atom", "made": "The slab was cut from the bulk crystal, with 3 bilayers and an H-capped back. The lowest bilayer and its H are held. It keeps the lattice constants of r²SCAN+rVV10, and was relaxed again in each layer's own cell."}, "molecule": {"formula": "C₆H₁₂", "smiles": "C=CCCCC", "R": "butyl"}, "equation": "Ge–H* + R–CH=CH₂ → Ge–CH₂CH₂R*", "notation": "* marks what is on the face, and a negative energy is downhill from the clean face and the gas. A tilt is from the face's normal, and the thickness runs from the clean face's highest atom to each molecule's highest, both other than H, and is averaged over the cell's molecules. The change of work function is that of the vacuum level over the face, against that under the slab. It leaves out band bending.", "layers": [{"molecules_per_nm²": 4.81, "area_per_molecule_Å²": 20.8, "molecules_in_the_cell": 2, "k_points": "2×4", "energy_of_the_equation_per_molecule_eV": {"rev-vdW-DF2": -1.59, "r²SCAN+rVV10": -1.72, "optB88-vdW": -1.77, "BEEF-vdW": -1.28}, "energy_per_area_in_rev-vdW-DF2_eV_per_nm²": -7.7, "change_of_work_function_eV": {"rev-vdW-DF2": -0.87, "r²SCAN+rVV10": -0.87, "optB88-vdW": -0.88, "BEEF-vdW": -0.88}, "tilt_of_each_tail_degrees": [43, 36], "thickness_Å": 7.1, "gauche_bonds_within_the_cell's_tails": 0, "each_molecule's_bonds_to_the_face_Å": ["C–Ge 2.01", "C–Ge 2.01"], "packings_relaxed_with_the_potential": 80, "DFT's_other_packings_above_it_eV_per_molecule": [0.01, 0.18]}, {"molecules_per_nm²": 3.61, "area_per_molecule_Å²": 27.7, "molecules_in_the_cell": 1, "k_points": "3×4", "energy_of_the_equation_per_molecule_eV": {"rev-vdW-DF2": -1.58, "r²SCAN+rVV10": -1.69, "optB88-vdW": -1.73, "BEEF-vdW": -1.33}, "energy_per_area_in_rev-vdW-DF2_eV_per_nm²": -5.7, "change_of_work_function_eV": {"rev-vdW-DF2": -0.7, "r²SCAN+rVV10": -0.7, "optB88-vdW": -0.71, "BEEF-vdW": -0.71}, "tilt_of_each_tail_degrees": [51], "thickness_Å": 6.4, "gauche_bonds_within_the_cell's_tails": 0, "each_molecule's_bonds_to_the_face_Å": ["C–Ge 2.01"], "packings_relaxed_with_the_potential": 75, "DFT's_other_packings_above_it_eV_per_molecule": [0.03, 0.09]}], "between_the_densities": {"molecules_per_nm²_with_the_lowest_energy_per_molecule": {"rev-vdW-DF2": 4.81, "r²SCAN+rVV10": 4.81, "optB88-vdW": 4.81, "BEEF-vdW": 3.61}, "one_density_is_within_0.05_eV_of_the_lowest_in_every_method": true, "energy_of_each_added_molecule_eV": {"from 3.61 to 4.81 per nm²": {"rev-vdW-DF2": -1.6, "r²SCAN+rVV10": -1.8, "optB88-vdW": -1.9, "BEEF-vdW": -1.2}}, "note": "An added molecule's energy is a small difference between two layers, which magnifies their errors several times."}, "structure_of_one_layer": {"molecules_per_nm²": 3.61, "cell_Å": [[-0.0, 6.928, 0.0], [-4.0, 0.0, 0.0], [0.0, 0.0, 36.0]], "atoms_Å": ["Ge 0.00 0.00 2.54 held", "H 0.00 0.00 1.00 held", "Ge 0.00 2.31 3.36 held", "Ge -4.00 2.31 5.82", "Ge -2.00 1.14 6.63", "Ge -2.00 1.14 9.08", "Ge -4.00 6.93 9.89", "H -4.02 7.04 11.45", "Ge -2.00 3.46 2.54 held", "H -2.00 3.46 1.00 held", "Ge -2.00 5.77 3.36 held", "Ge -2.00 5.76 5.83", "Ge -4.00 4.61 6.69", "Ge -4.00 4.58 9.17", "Ge -2.00 3.40 9.99", "C -1.95 3.35 11.99", "C -2.30 4.72 12.56", "C -2.06 4.91 14.06", "C -2.32 6.36 14.48", "C -2.06 6.66 15.96", "C -2.29 8.13 16.30", "H -2.65 2.56 12.34", "H -0.93 3.03 12.28", "H -1.72 5.50 12.03", "H -3.36 4.95 12.34", "H -1.01 4.64 14.31", "H -2.70 4.22 14.64", "H -1.69 7.03 13.86", "H -3.36 6.63 14.23", "H -2.71 6.01 16.58", "H -1.02 6.37 16.21", "H -2.10 8.34 17.36", "H -3.33 8.42 16.08", "H -1.64 8.78 15.70"]}, "run_times": ["rev-vdW-DF2 relaxation of a molecule in VASP, with the learned potential PET-MAD-S choosing the steps, 2 runs (18 atoms): 209 to 365 s each on 32 vCPUs (AMD EPYC).", "single points of a molecule in VASP, in rev-vdW-DF2, optB88-vdW, BEEF-vdW (18 atoms): 253 s on 32 vCPUs (AMD EPYC).", "single points of a molecule in VASP, in r²SCAN+rVV10 (18 atoms): 508 s on 32 vCPUs (AMD EPYC).", "search over packings with the learned potential PET-MAD-S and D3 (60 atoms): 299 s on 32 vCPUs (AMD EPYC).", "rev-vdW-DF2 relaxation in VASP, with the learned potential PET-MAD-S choosing the steps, 3 runs (60 atoms): 419 to 782 s each on 32 vCPUs (AMD EPYC).", "rev-vdW-DF2 relaxation in VASP, with the learned potential PET-MAD-S choosing the steps, 8 runs (16 to 34 atoms): 343 to 562 s each on 16 vCPUs (AMD EPYC, Intel Xeon).", "single points in VASP, in rev-vdW-DF2, optB88-vdW, BEEF-vdW (60 atoms): 1,433 s on 32 vCPUs (AMD EPYC).", "single points in VASP, in r²SCAN+rVV10, 4 runs (16 to 60 atoms): 243 to 646 s each on 32 vCPUs (AMD EPYC, Intel Xeon).", "single points in VASP, in rev-vdW-DF2, with spin (60 atoms): 390 s on 32 vCPUs (Intel Xeon).", "single points in VASP, in rev-vdW-DF2, optB88-vdW, BEEF-vdW, 3 runs (16 to 34 atoms): 717 to 1,220 s each on 16 vCPUs (AMD EPYC, Intel Xeon).", "search over packings with the learned potential PET-MAD-S and D3 (34 atoms): 225 s on 16 vCPUs (AMD EPYC).", "single points in VASP, in rev-vdW-DF2, with spin (34 atoms): 318 s on 16 vCPUs (AMD EPYC)."]}